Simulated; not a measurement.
{"formula": "Ra3MnN3", "space_group": "P6_3/m", "property": "plasma frequency and Fermi velocity", "method": {"name": "r²SCAN+rVV10", "program": "The DFT code and BoltzTraP2 26.3.1", "known_error": "In our tests on 28 metals, its plasma frequencies missed the measured ones by 13% in the median and were mostly too high, most of all in the magnets Fe and FeSn, at 1.7 and 2.6 times the measured."}, "notes": ["BoltzTraP2 interpolated the bands from 189 irreducible k-points. The sums over the Fermi surface are at 300 K, without spin–orbit coupling. The plasma frequency is Drude's, unscreened. All electrons are taken to have one mean free path λ, which isn't calculated. Correlations that make electrons heavier are left out.", "These are the figures of the magnetic order that is given, and can change much with that order.", "The remaining notes are on the crystal's structure and ground state.", "Rough estimates, from structures that learned potentials relaxed, put some other structures of this formula higher, and DFT didn't calculate them.", "Nearly all the compounds of Ra from which the hull is built are copies of like elements' compounds, so a missing competing phase is likelier than usual.", "r²SCAN+rVV10 can give a metal moments that are too large, or that the real one lacks, and can choose the wrong order."], "caution": "Some of these results are doubtful; see the notes after them.", "structure": {"cell": {"a": 8.346, "c": 5.633}, "sites": [["Ra", "6h", 0.3622, 0.0863, 0.25], ["Mn", "2c", "1/3", "2/3", 0.25], ["N", "6h", 0.1361, 0.6811, 0.25]], "relaxed_in": "r²SCAN+rVV10", "starting_structure": "a guess, made by putting other elements into another crystal's structure, with its cell estimated from like compounds, by learned potentials and a fit to DFT's volumes"}, "values": {"plasma_frequency_eV": 1.57, "rms_fermi_velocity_1e5_m_per_s": 2.92, "resistivity_times_mean_free_path_1e-16_ohm_m2": 58.2, "lowest_plasma_frequency_eV": 0.16, "highest_plasma_frequency_eV": 2.71, "resistivity_times_mean_free_path_along_best_axis_1e-16_ohm_m2": 19.5, "resistivity_times_mean_free_path_along_worst_axis_1e-16_ohm_m2": null}, "ground_state": {"method": "r²SCAN+rVV10", "program": "dft", "energy_above_hull_meV_per_atom": 0, "magnetic_order": "antiferromagnetic"}, "notes_on_the_results": {"notes": ["The plasma frequency is 0.16 eV in the ab plane and 2.71 along c, with a root mean square of 1.57. On their own k-mesh, these sums have 0.27 states per eV and atom at the Fermi level.", "The resistivity times λ is 5800 × 10⁻¹⁶ Ω m² in the ab plane and 19.5 along c, with a harmonic mean of 58.2. A product of over 999 isn't given as a value, since it is only rough, and the k-mesh's noise can make it far too low.", "A plasma frequency under 0.2 eV may be mostly the k-mesh's noise.", "Its free electrons move almost only along one direction. Such a metal often opens a gap by a Peierls distortion, which needs a larger cell or less symmetry than the relaxation allows.", "The remaining notes are on the crystal's structure and ground state.", "One compound that might be among its lowest competing phases, Ra₈Mn₃N₉ (structure by analogy, space group P2_1/c, with 80 atoms in its primitive cell), went uncalculated, so the energy above the hull may be too low."]}, "run_times": {"this_property": ["r²SCAN+rVV10 single point with band energies, 5 runs (14 atoms, 324 k-points, spin-polarised): from 91 s (bands at 40 k-points) to 6.0 min (bands at 320 k-points) on 16 vCPUs, summing to 19 min.", "BoltzTraP2, band interpolation and Boltzmann transport, 3 runs (14 atoms, 8 bands): from 3 s (40 irreducible k-points) to 5 s (189 irreducible k-points) on 4 vCPUs, summing to 11 s.", "Together these used 5.0 vCPU-hours."]}}